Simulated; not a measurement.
{"formula": "KLa2TaO6", "space_group": "C2/m", "property": "Bader charges", "method": {"name": "r²SCAN, with Bader's analysis of the density", "program": "our DFT code", "known_error": "In our tests on over 100 crystals, our DFT code's and VASP's mean charges of an element differed by 0.01 e in the median, and by about 0.3 e at most, in perchlorates, where our DFT code's match a calculation with all the electrons."}, "notes": ["Sites are numbered by element in the order of the structure's list, and are given only where an element's atoms differ by 0.05 e or more.", "A Bader charge is not an oxidation state: in a salt it's usually smaller, and in an alloy it also counts how the atoms share the space.", "Our own script averages the atoms' charges, and gives any maximum of the density on a bond between two like atoms of a non-metal or metalloid to those atoms.", "The values leave out spin–orbit coupling.", "The remaining notes are on the crystal's structure and ground state.", "In a wide-gap oxide of Ti, V, Nb, Ta, Mo or W, the gap in r²SCAN is typically 0 to 15% below the measured edge of absorption, by our tests."], "structure": {"cell": {"a": 12.774, "b": 5.794, "c": 8.891, "beta": 106.1}, "sites": [["K", "4i", 0.1148, 0, 0.4812], ["La", "4i", 0.1292, 0, 0.9274], ["La", "4i", 0.4105, 0, 0.7925], ["Ta", "4i", 0.3407, 0, 0.2967], ["O", "4g", 0, 0.2522, 0], ["O", "4i", 0.3223, 0, 0.4945], ["O", "8j", 0.0491, 0.2704, 0.7057], ["O", "8j", 0.2375, 0.2302, 0.1697]], "relaxed_in": "r²SCAN", "starting_structure": "a guess, made by putting other elements into another crystal's structure, and relaxing or resizing it with learned potentials"}, "values": {"mean_charges_e": {"K": 0.84, "La": 2.16, "Ta": 2.84, "O": -1.34}, "charges_of_unlike_sites_e": {"O1": -1.36, "O2": -1.27, "O3": -1.32, "O4": -1.37}, "mean_basin_volumes_Å3": {"K": 18.2, "La": 18.6, "Ta": 10.7, "O": 15.3}}, "ground_state": {"method": "r²SCAN", "program": "our DFT code", "energy_above_hull_meV_per_atom": 0, "magnetic_order": "none"}, "run_times": {"this_property": ["Our DFT code, r²SCAN single point with Bader charges (20 atoms, 162 k-points): 13 s on 16 vCPUs (Intel Xeon)."]}}